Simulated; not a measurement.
{"formula": "YBi7Ti6O24", "space_group": "P1", "property": "orbital make-up of the electronic states", "method": {"name": "r²SCAN, with Löwdin's projections of the states", "program": "our DFT code", "known_error": "In our tests on 61 crystals, our DFT code and VASP agreed within 0.05 eV on a centre and 1 point on a share nine times in ten, but another choice of orbitals often changes a share by 10 to 60% of itself, and typically moves a centre by 0.1 eV, or by 0.3 for an early metal's d and 0.7 for a metal's p."}, "notes": ["Our DFT code projects the states on free atoms' orbitals, made orthogonal by Löwdin's method, and our own script averages over energy, so counts and shares are approximate.", "A shell's centre is the mean energy of the middle 80% of its filled states, over all its element's atoms, and its marks are the means around their 10% and 90% points. Its count includes its share of the bonds, so a formally empty shell has one too.", "What a shell has below the lowest energy that is counted, as in the 2s bands of N, O and F, is left out, so its count can be short.", "Energies are from the valence-band top, and states are counted down to −12 eV, or −17 for Bi 6s. A shell may have gaps between its marks, so its centre is a mean and needn't be a level. Weight in a distant band can pull a mark far out, and the centre too.", "The shares of the highest filled and the lowest empty state are means over any states that are degenerate with them. Those within 0.3 eV can differ, since a flatter band nearby can outweigh that state.", "The rest of the states lies in shells that aren't named, such as most elements' outer s, or in no orbital, as between the atoms. Most metals' empty p shells aren't projected on, so their neighbours' counts and shares take in part of that weight.", "The d shell of Y is wide enough to take in part of the neighbours' states, so its weight in the filled states can be too high.", "These states are calculated without spin–orbit coupling, which would split Bi 6p."], "values": {"filled_shells": {"Y 4d": {"electrons_per_atom": 1.1, "centre_eV": -3.12, "lower_mark_eV": -4.8, "upper_mark_eV": -1.3}, "Bi 6s": {"electrons_per_atom": 1.8, "centre_eV": -8.16, "lower_mark_eV": -10.0, "upper_mark_eV": -1.0}, "Bi 6p": {"electrons_per_atom": 1.3, "centre_eV": -3.79, "lower_mark_eV": -5.1, "upper_mark_eV": -1.5}, "Ti 3d": {"electrons_per_atom": 2.0, "centre_eV": -3.34, "lower_mark_eV": -4.8, "upper_mark_eV": -1.5}, "O 2p": {"electrons_per_atom": 4.9, "centre_eV": -2.64, "lower_mark_eV": -4.8, "upper_mark_eV": -0.9}}, "shares_within_0.3_eV_of_the_valence_band_top_percent": {"O 2p": 78, "Bi 6s": 14, "Ti 3d": 4, "Bi 6p": 1, "the rest": 2}, "shares_within_0.3_eV_of_the_conduction_band_bottom_percent": {"Ti 3d": 93, "O 2p": 5, "Bi 6p": 1, "the rest": 1}, "shares_of_the_highest_filled_state_percent": {"O 2p": 76, "Bi 6s": 16, "Ti 3d": 5, "Bi 6p": 1, "the rest": 2}, "shares_of_the_lowest_empty_state_percent": {"Ti 3d": 97, "O 2p": 2, "Bi 6p": 1}}, "structure": {"cell": {"a": 5.376, "b": 5.434, "c": 16.879, "alpha": 80.74, "beta": 89.97, "gamma": 89.63}, "sites": [["Y", "1a", 0.0004, -0.0004, 0.0001], ["Bi", "1a", 0.0031, 0.1528, 0.7384], ["Bi", "1a", 0.0151, 0.8895, 0.2868], ["Bi", "1a", 0.4695, 0.3913, 0.2865], ["Bi", "1a", 0.4803, 0.6511, 0.737], ["Bi", "1a", 0.4812, 0.496, 0.0061], ["Bi", "1a", 0.5097, 0.7985, 0.441], ["Bi", "1a", 0.9759, 0.297, 0.4407], ["Ti", "1a", 0.4987, 0.8991, 0.1249], ["Ti", "1a", 0.496, 0.167, 0.6124], ["Ti", "1a", 0.4981, 0.0245, 0.8804], ["Ti", "1a", 0.979, 0.5262, 0.881], ["Ti", "1a", 0.9836, 0.3949, 0.1244], ["Ti", "1a", 0.9854, 0.6673, 0.6123], ["O", "1a", 0.0588, 0.3339, 0.2295], ["O", "1a", 0.0566, 0.5403, 0.7667], ["O", "1a", 0.1868, 0.7741, 0.9059], ["O", "1a", 0.1949, 0.6782, 0.0869], ["O", "1a", 0.2138, 0.3686, 0.6328], ["O", "1a", 0.2334, 0.5689, 0.3679], ["O", "1a", 0.2486, 0.0692, 0.3676], ["O", "1a", 0.2649, 0.8692, 0.6322], ["O", "1a", 0.2684, 0.1682, 0.0901], ["O", "1a", 0.2681, 0.2589, 0.9034], ["O", "1a", 0.4205, 0.0412, 0.766], ["O", "1a", 0.4232, 0.8295, 0.2304], ["O", "1a", 0.5322, 0.2167, 0.5093], ["O", "1a", 0.5817, 0.9156, 0.9947], ["O", "1a", 0.6801, 0.5737, 0.1242], ["O", "1a", 0.6821, 0.7023, 0.8637], ["O", "1a", 0.7289, 0.3995, 0.6488], ["O", "1a", 0.7331, 0.5703, 0.3676], ["O", "1a", 0.7498, 0.8982, 0.6498], ["O", "1a", 0.7502, 0.0702, 0.3682], ["O", "1a", 0.7893, 0.0787, 0.1233], ["O", "1a", 0.7889, 0.201, 0.8668], ["O", "1a", 0.909, 0.415, 0.9946], ["O", "1a", 0.9475, 0.7187, 0.5093]], "relaxed_in": "r²SCAN", "starting_structure": "a guess, made by putting other elements into another crystal's structure, and relaxing or resizing it with learned potentials"}, "ground_state": {"method": "r²SCAN", "program": "our DFT code", "energy_above_hull_meV_per_atom": 1, "magnetic_order": "none"}, "notes_on_the_results": {"notes": ["The remaining notes are on the crystal's structure and ground state.", "Without spin–orbit coupling, a wide gap in r²SCAN of an oxide of Bi is typically within about 10% of the measured edge of absorption."]}, "run_times": {"this_property": ["Our DFT code, r²SCAN single point with density of states (38 atoms, 75 k-points, 484-point k-mesh for the density of states): 7.3 min on 16 vCPUs (AMD EPYC)."]}}